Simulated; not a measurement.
{"subject": "Diffusion of P in place of Al, with one Al vacancy, along the Σ3 (111)[1-10] symmetric tilt boundary of RhAl (CsCl type)", "series": ["Vacancies, alone or with a guest, diffusing along the Σ3 (111)[1-10] symmetric tilt boundary of RhAl (CsCl type), in which the moving element changes", "Diffusion of P in place of Al, with one Al vacancy, along grain boundaries of RhAl (CsCl type), in which the boundary changes"], "method": "Plane-wave PAW r²SCAN, at a cutoff of 450 eV, with no spin–orbit coupling, zero-point energy, tunnelling or entropy. The periodic cell has 112 sites and one defect, 8.4 Å from its images. Its size is fixed, as are the atoms at its second boundary, 12.4 Å away. The perfect crystal's cell has 128 sites, and meshes that are about as dense. A learned potential proposed the defect's forms and the hops between them, some of several atoms at once, within about 4.5 Å of the boundary. An optimiser of ours then relaxed on r²SCAN's forces the forms that might be lowest, and the forms and saddles of the lowest routes, aiming at 0.03 eV/Å, on 6 k-points and with a Gaussian smearing of 0.25 eV. Those runs had no spin. Hops in which atoms pass from site to site in a ring round the cell, or that take an antisite about half its width from the rest of the defect, were left out. Each relaxed hop was traced from end to end, in steps that move no atom by more than about 1 Å, so a short one may have no points but its ends and its top. No frequencies were calculated. Each energy is a single point on 39 k-points, with a search for lower electronic states, extrapolated from a smearing of 0.15 eV. There the program solves a few k-points and interpolates to the rest, and the search's trials take a coarser mesh. The other methods are such single points on r²SCAN's deciding structures, on 39 k-points, scaled to their own volume of RhAl: PBEsol (360 eV, lengths × 0.9977) and RPBE (360 eV, lengths × 1.0142). Lengths, charges and moments are r²SCAN's. A route is a chain of hops that carries P on without end, at least partly along the named direction, and its migration barrier is its highest point over that defect's lowest form. A guest and its vacancy or extra atom travel together, within about half the cell's width, so routes on which they part are left out. Of the host's atoms only Al was sent from site to site, so forms and routes with antisites weren't sought, though any that turned up count. They could raise or lower the barrier. Each migration barrier counts from the lowest state in its own cell, so where the boundary binds the mover it can have a higher one than the crystal and still carry more.", "known_errors": "In random cases without a gap, a second search, twice as hard and on another potential, changed the easiest direction's value by 0.03 eV on average (2% of the mean value), and by over 0.1 eV in 4 of 32, and the other direction's by 0.02 eV on average (1% of the mean value), and by over 0.1 eV in 3 of 32. In tests, mostly of metals' grain boundaries, a new search in a cell of about twice the area changed the easiest direction's value by 0.15 eV on average (8% of the mean value), and by over 0.1 eV in 7 of 12, and the other direction's by 0.13 eV on average (6% of the mean value), and by over 0.1 eV in 3 of 11. One ordered boundary or interface at 0 K isn't a real one, which is more disordered and has many routes. ", "lab_check": "Too few measurements could be compared to pass or fail our migration barriers in conducting compounds. The mean error of r²SCAN was 1.56 eV for 3 loosely measured activation energies of guests in films of TiN (205% of their size, with all of ours too high). Such measurements disagree widely, and a film may have open gaps between its grains.", "clean_boundary": {"method": "r²SCAN", "crystal": "CsCl type", "sigma": 3, "disorientation_deg": 60.0, "energy_J_m2": 1.667, "excess_volume_A": 0.4, "work_of_separation_J_m2": 3.26, "roomiest_hole_radius_A": 2.08, "roomiest_hole_radius_in_the_bulk_A": 1.67, "repeat_in_coincidence_cells": 1, "found_by": "A search of 989 trials on interatomic potentials, ranked by the learned PET-MAD, varied the grains' slide, the boundary's number of atoms and its repeat, at the crystal's composition. r²SCAN relaxed the lowest candidates, and this is the lowest of those that ended soundly, or the simplest that ties with it."}, "in_the_perfect_crystal": [{"defect": "P in place of Al, with one Al vacancy", "searched": {"PET-MAD": {"starts": 20, "forms": 4, "paths": 5}, "r²SCAN": {"forms": 2, "paths": 2}}, "forms": [{"form": "A", "P": {"neighbours_A": {"Rh": [2.44, 2.44, 2.44, 2.45, 2.57, 2.57, 2.57, 2.58], "Al": [3.03, 3.03, 3.03, 3.03, 3.15]}, "next_atom_beyond_those_A": 4.09, "Voronoi_volume_A3": 12.8, "from_the_nearest_Al_site_A": 0.12, "Bader_charge_e": -0.15}, "emptiest_Al_site_before_it_was_emptied": {"neighbours_A": {"Rh": [2.58, 2.58, 2.58, 2.58, 2.58, 2.58, 2.58, 2.58], "Al": [2.98, 2.98, 2.98, 2.98, 2.98, 2.98]}, "next_atom_beyond_those_A": 4.21, "Voronoi_volume_A3": 13.2}, "nearest_atom_to_that_site_now_A": 2.56, "P_to_that_A": 2.86, "over_the_lowest_form_eV": {"r²SCAN": 0.0}}, {"form": "B", "P": {"neighbours_A": {"Rh": [2.46, 2.46, 2.51, 2.51, 2.51, 2.51, 2.53, 2.54], "Al": [3.01, 3.01, 3.02, 3.02, 3.06, 3.07]}, "next_atom_beyond_those_A": 4.18, "Voronoi_volume_A3": 12.5, "from_the_nearest_Al_site_A": 0.04, "Bader_charge_e": -0.17}, "emptiest_Al_site_before_it_was_emptied": {"neighbours_A": {"Rh": [2.58, 2.58, 2.58, 2.58, 2.58, 2.58, 2.58, 2.58], "Al": [2.98, 2.98, 2.98, 2.98, 2.98, 2.98]}, "next_atom_beyond_those_A": 4.21, "Voronoi_volume_A3": 13.2}, "nearest_atom_to_that_site_now_A": 2.58, "P_to_that_A": 4.17, "over_the_lowest_form_eV": {"r²SCAN": 0.44}}], "main_hops": [{"hop": 1, "between_forms": ["A", "A"], "atoms_that_move_A": [["P", 2.74]], "P_at_the_top": {"neighbours_A": {"Rh": [2.17, 2.17, 2.17, 2.17]}, "next_atom_beyond_those_A": 3.34, "Voronoi_volume_A3": 15.8, "Bader_charge_e": 0.34}, "top_over_its_two_ends_eV": {"r²SCAN": [1.12, 1.12]}, "top_over_the_lowest_form_eV": {"r²SCAN": 1.12}}, {"hop": 2, "between_forms": ["A", "B"], "atoms_that_move_A": [["Al", 2.87]], "Al_at_the_top": {"neighbours_A": {"Rh": [2.27, 2.28, 2.31, 2.31]}, "next_atom_beyond_those_A": 3.23, "Voronoi_volume_A3": 16.9, "Bader_charge_e": 2.04}, "top_over_its_two_ends_eV": {"r²SCAN": [2.43, 1.99]}, "top_over_the_lowest_form_eV": {"r²SCAN": 2.43}}], "lowest_route_in_any_direction": {"hops_in_a_repeat": 5, "repeat_A": 2.98, "highest_hop": 2, "migration_barrier_eV": {"r²SCAN": 2.43, "PBEsol": 2.34, "RPBE": 2.13}}}], "at_the_boundary": [{"defect": "P in place of Al, with one Al vacancy", "searched": {"PET-MAD": {"starts": 52, "forms": 28, "paths": 66}, "r²SCAN": {"forms": 4, "paths": 3}}, "forms": [{"form": "A", "P": {"height_A": 1.19, "neighbours_A": {"Rh": [2.37, 2.44, 2.45, 2.45, 2.55, 2.56, 2.72], "Al": [2.37, 2.89, 2.89, 2.92]}, "next_atom_beyond_those_A": 3.9, "Voronoi_volume_A3": 12.4, "from_the_nearest_Al_site_A": 0.05}, "emptiest_Al_site_before_it_was_emptied": {"height_A": 1.22, "neighbours_A": {"Al": [2.45, 2.85, 2.85, 2.85], "Rh": [2.46, 2.53, 2.53, 2.53, 2.72, 2.72, 2.72]}, "next_atom_beyond_those_A": 3.99, "Voronoi_volume_A3": 13.6}, "nearest_atom_to_that_site_now_A": 1.57, "P_to_that_A": 4.21, "host_atoms_well_off_their_sites": 1, "over_the_lowest_form_eV": {"r²SCAN": 0.0}}, {"form": "B", "P": {"height_A": 1.29, "neighbours_A": {"Rh": [2.33, 2.35, 2.36, 2.54, 2.54, 2.85, 2.88], "Al": [2.41, 2.94, 2.95]}, "next_atom_beyond_those_A": 3.91, "Voronoi_volume_A3": 13.2, "from_the_nearest_Al_site_A": 0.2}, "emptiest_Al_site_before_it_was_emptied": {"height_A": 2.71, "neighbours_A": {"Rh": [2.55, 2.55, 2.55, 2.62, 2.62, 2.62, 2.65, 2.71], "Al": [2.85, 2.85, 2.85, 3.01, 3.01, 3.01]}, "next_atom_beyond_those_A": 4.21, "Voronoi_volume_A3": 13.3}, "nearest_atom_to_that_site_now_A": 2.54, "P_to_that_A": 2.66, "over_the_lowest_form_eV": {"r²SCAN": 0.75}}, {"form": "C", "P": {"height_A": 0.24, "neighbours_A": {"Rh": [2.11, 2.22, 2.24]}, "next_atom_beyond_those_A": 2.55, "Voronoi_volume_A3": 13.0, "from_the_nearest_Al_site_A": 2.39}, "emptiest_Al_site_before_it_was_emptied": {"height_A": 1.22, "neighbours_A": {"Al": [2.45, 2.85, 2.85, 2.85], "Rh": [2.46, 2.53, 2.53, 2.53, 2.72, 2.72, 2.72]}, "next_atom_beyond_those_A": 3.99, "Voronoi_volume_A3": 13.6}, "nearest_atom_to_that_site_now_A": 1.96, "P_to_that_A": 2.39, "over_the_lowest_form_eV": {"r²SCAN": 1.12}}], "main_hops": [{"hop": 1, "between_forms": ["A", "C"], "atoms_that_move_A": [["P", 2.4]], "P_at_the_top": {"height_A": 0.63, "neighbours_A": {"Rh": [2.14, 2.23, 2.36, 2.67], "Al": [2.29, 2.67]}, "next_atom_beyond_those_A": 3.03, "Voronoi_volume_A3": 13.9}, "top_over_its_two_ends_eV": {"r²SCAN": [1.42, 0.3]}, "top_over_the_lowest_form_eV": {"r²SCAN": 1.42}}, {"hop": 2, "between_forms": ["A", "B"], "atoms_that_move_A": [["Al", 2.7], ["Al", 0.84]], "Al_at_the_top": {"height_A": 1.73, "neighbours_A": {"Rh": [2.3, 2.33, 2.35, 2.35]}, "next_atom_beyond_those_A": 2.85, "Voronoi_volume_A3": 16.6}, "top_over_its_two_ends_eV": {"r²SCAN": [1.64, 0.89]}, "top_over_the_lowest_form_eV": {"r²SCAN": 1.64}}], "lowest_route_along_[1-10]": {"hops_in_a_repeat": 8, "repeat_A": {"[1-10]": 2.11, "[11-2]": 3.65}, "highest_hop": 2, "migration_barrier_eV": {"r²SCAN": 1.64, "PBEsol": 1.74, "RPBE": 1.46}}, "lowest_route_along_[11-2]": {"hops_in_a_repeat": 8, "repeat_A": {"[1-10]": 2.11, "[11-2]": 3.65}, "highest_hop": 2, "migration_barrier_eV": {"r²SCAN": 1.64, "PBEsol": 1.74, "RPBE": 1.46}}}], "result": {"in the perfect crystal": {"migration_barrier_eV": {"r²SCAN": 2.43, "PBEsol": 2.34, "RPBE": 2.13}}, "along [1-10]": {"migration_barrier_eV": {"r²SCAN": 1.64, "PBEsol": 1.74, "RPBE": 1.46}}, "along [11-2]": {"migration_barrier_eV": {"r²SCAN": 1.64, "PBEsol": 1.74, "RPBE": 1.46}}, "segregation_energy_eV_negative_if_bound": {"r²SCAN": -1.79, "PBEsol": -1.91, "RPBE": -1.65}, "easiest_top_over_the_lowest_state_in_the_perfect_crystal_eV": {"r²SCAN": -0.15, "PBEsol": -0.17, "RPBE": -0.19}, "easiest_direction_less_the_perfect_crystal_eV": {"r²SCAN": -0.8, "PBEsol": -0.6, "RPBE": -0.67}, "agreement": "The methods agree on the sign. In r²SCAN, PBEsol and RPBE the migration barrier is lower along the boundary. They span 0.20 eV, or 25% of the largest.", "with_the_segregation_energy_counted": {"about": "That difference plus the segregation energy is the change in the activation energy of the flux that this defect carries, while it's dilute and in equilibrium with the perfect crystal. A strongly bound one soon fills its sites, and then gains less. Another defect may carry more.", "easiest_direction_less_the_perfect_crystal_eV": {"r²SCAN": -2.58, "PBEsol": -2.51, "RPBE": -2.32}, "agreement": "The methods agree on the sign. In r²SCAN, PBEsol and RPBE that flux has a lower activation energy along the boundary. They span 0.26 eV, or 10% of the largest."}, "log10_rates": {"about": "The common logarithm of (kT/h) exp(−E/kT), per second, with that migration barrier as E. The prefactor is assumed, and entropies and correlation are left out, so it may be off by a few powers of ten. It's for a defect that is already there.", "at_100_C": {"easiest direction": {"r²SCAN": -9.3, "PBEsol": -10.6, "RPBE": -6.8, "spread": 3.8}, "perfect crystal": {"r²SCAN": -19.9, "PBEsol": -18.7, "RPBE": -15.9, "spread": 4.0}}, "at_400_C": {"easiest direction": {"r²SCAN": 0.9, "PBEsol": 0.1, "RPBE": 2.2, "spread": 2.1}, "perfect crystal": {"r²SCAN": -5.0, "PBEsol": -4.4, "RPBE": -2.8, "spread": 2.2}}}}, "structures": {"of": "P in place of Al, with one Al vacancy, at the boundary, relaxed in r²SCAN", "cell_A": [[8.4246, 0.0, 0.0], [4.2123, 7.2959, 0.0], [0.0, 0.0, 24.8671]], "boundary_at_z_A": 12.43, "symbols": "Rh Rh Rh Rh Rh Rh Rh Rh Rh Rh Rh Rh Al Al Al Al Al Al Al Al Rh Rh Rh Rh Rh Rh Rh Rh Rh Rh Rh Rh Rh Rh Rh Rh Rh Rh Rh Rh Rh Rh Rh Rh Rh Rh Rh Rh Rh Rh Rh Rh Rh Rh Rh Rh Rh Rh Rh Rh Rh Rh Rh Rh Al Al Al Al Al Al Al Al Al Al Al Al Al Al Al Al Al Al Al Al Al Al Al Al Al Al Al Al Al Al Al Al Al Al Al Al Al Al Al Al Al Al Al Al Al Al P", "lowest_form_A": [[2.11, 1.22, 0.0], [4.21, 2.43, 1.93], [4.21, 2.43, 22.93], [4.21, 4.86, 0.0], [6.32, 6.08, 1.93], [6.32, 6.08, 22.93], [6.32, 1.22, 0.0], [8.43, 2.43, 1.93], [8.43, 2.43, 22.93], [8.43, 4.86, 0.0], [10.53, 6.08, 1.93], [10.53, 6.08, 22.93], [0.0, 0.0, 1.22], [0.0, 0.0, 23.64], [2.11, 3.65, 1.22], [2.11, 3.65, 23.64], [4.21, 0.0, 1.22], [4.21, 0.0, 23.64], [6.32, 3.65, 1.22], [6.32, 3.65, 23.64], [-0.0, 0.0, 3.7], [2.1, 1.22, 5.4], [4.21, 2.43, 7.12], [-0.0, -0.0, 8.87], [2.02, 1.18, 10.62], [4.34, 2.36, 12.44], [2.11, 1.25, 14.26], [0.01, -0.01, 16.06], [4.22, 2.43, 17.75], [2.11, 1.22, 19.47], [0.0, -0.0, 21.17], [2.1, 3.65, 3.7], [4.21, 4.87, 5.4], [6.31, 6.08, 7.13], [2.11, 3.64, 8.85], [4.2, 4.95, 10.61], [6.29, 6.09, 12.43], [4.18, 4.83, 14.26], [2.11, 3.64, 16.0], [6.32, 6.07, 17.74], [4.21, 4.86, 19.47], [2.11, 3.65, 21.16], [4.21, -0.0, 3.7], [6.32, 1.22, 5.39], [8.42, 2.42, 7.12], [4.2, 0.01, 8.8], [6.36, 1.19, 10.51], [8.31, 2.29, 12.41], [6.33, 1.2, 14.37], [4.21, -0.02, 16.07], [8.43, 2.43, 17.74], [6.32, 1.21, 19.48], [4.21, -0.0, 21.17], [6.32, 3.65, 3.7], [8.42, 4.86, 5.41], [10.53, 6.08, 7.12], [6.3, 3.64, 8.8], [8.44, 4.85, 10.62], [10.6, 6.24, 12.41], [8.48, 4.83, 14.2], [6.33, 3.65, 16.07], [10.54, 6.07, 17.74], [8.43, 4.86, 19.47], [6.32, 3.65, 21.17], [2.1, 1.22, 2.73], [4.21, 2.43, 4.51], [-0.0, -0.0, 6.26], [2.1, 1.22, 8.03], [4.14, 2.47, 9.83], [0.02, -0.02, 13.61], [4.19, 2.44, 15.09], [2.11, 1.22, 16.84], [0.01, -0.01, 18.61], [4.21, 2.43, 20.36], [2.11, 1.22, 22.14], [4.21, 4.86, 2.73], [6.32, 6.08, 4.51], [2.1, 3.65, 6.3], [4.2, 4.86, 8.03], [6.36, 6.05, 9.76], [2.1, 3.64, 12.78], [6.33, 6.07, 15.08], [4.21, 4.85, 16.84], [2.11, 3.64, 18.57], [6.32, 6.08, 20.36], [4.21, 4.86, 22.14], [6.32, 1.22, 2.72], [8.42, 2.43, 4.5], [4.2, 0.0, 6.25], [6.31, 1.21, 7.98], [8.46, 2.5, 9.76], [4.2, 0.01, 11.22], [4.22, -0.01, 13.64], [8.46, 2.44, 15.08], [6.33, 1.21, 16.88], [4.21, -0.01, 18.62], [8.43, 2.43, 20.36], [6.32, 1.22, 22.14], [8.42, 4.86, 2.73], [10.53, 6.08, 4.5], [6.31, 3.65, 6.25], [8.43, 4.86, 8.03], [10.48, 6.01, 9.76], [6.3, 3.64, 11.22], [6.33, 3.63, 13.64], [10.54, 6.04, 15.08], [8.44, 4.85, 16.83], [6.32, 3.65, 18.62], [10.53, 6.08, 20.36], [8.43, 4.86, 22.14], [-0.04, 0.02, 11.24]], "top_of_the_easiest_route_A": [[2.11, 1.22, 0.0], [4.21, 2.43, 1.93], [4.21, 2.43, 22.93], [4.21, 4.86, 0.0], [6.32, 6.08, 1.93], [6.32, 6.08, 22.93], [6.32, 1.22, 0.0], [8.43, 2.43, 1.93], [8.43, 2.43, 22.93], [8.43, 4.86, 0.0], [10.53, 6.08, 1.93], [10.53, 6.08, 22.93], [0.0, 0.0, 1.22], [0.0, 0.0, 23.64], [2.11, 3.65, 1.22], [2.11, 3.65, 23.64], [4.21, 0.0, 1.22], [4.21, 0.0, 23.64], [6.32, 3.65, 1.22], [6.32, 3.65, 23.64], [-0.01, -0.01, 3.69], [2.09, 1.21, 5.38], [4.2, 2.42, 7.09], [0.0, -0.0, 8.83], [2.02, 1.17, 10.61], [4.31, 2.36, 12.47], [2.13, 1.25, 14.33], [0.03, 0.01, 16.09], [4.23, 2.44, 17.77], [2.12, 1.23, 19.49], [0.01, 0.0, 21.18], [2.1, 3.64, 3.68], [4.21, 4.85, 5.37], [6.3, 6.06, 7.08], [2.09, 3.56, 8.74], [4.39, 4.97, 10.61], [6.34, 6.14, 12.5], [4.22, 4.87, 14.32], [2.13, 3.66, 16.02], [6.34, 6.09, 17.77], [4.22, 4.87, 19.49], [2.11, 3.65, 21.18], [4.21, -0.01, 3.69], [6.31, 1.21, 5.36], [8.4, 2.41, 7.09], [4.19, 0.01, 8.77], [6.38, 1.11, 10.52], [8.34, 2.32, 12.45], [6.35, 1.24, 14.4], [4.23, 0.01, 16.1], [8.44, 2.44, 17.77], [6.33, 1.22, 19.5], [4.22, 0.0, 21.18], [6.31, 3.64, 3.68], [8.41, 4.85, 5.38], [10.52, 6.06, 7.08], [6.27, 3.6, 8.76], [8.2, 4.82, 10.55], [10.63, 6.26, 12.58], [8.48, 4.87, 14.28], [6.34, 3.67, 16.09], [10.55, 6.08, 17.77], [8.44, 4.87, 19.49], [6.32, 3.65, 21.18], [2.1, 1.21, 2.72], [4.2, 2.42, 4.5], [-0.02, -0.02, 6.25], [2.09, 1.17, 8.0], [4.13, 2.44, 9.81], [0.08, 0.02, 13.61], [4.23, 2.46, 15.12], [2.12, 1.23, 16.88], [0.02, 0.01, 18.63], [4.22, 2.44, 20.38], [2.11, 1.22, 22.15], [4.21, 4.86, 2.72], [6.31, 6.07, 4.49], [2.1, 3.64, 6.23], [4.16, 4.87, 8.02], [6.34, 6.13, 9.65], [2.13, 3.61, 13.28], [6.35, 6.09, 15.12], [4.23, 4.87, 16.88], [2.12, 3.66, 18.6], [6.33, 6.09, 20.37], [4.22, 4.87, 22.15], [6.32, 1.21, 2.72], [8.42, 2.42, 4.49], [4.2, -0.01, 6.24], [6.3, 1.16, 7.98], [8.45, 2.46, 9.73], [4.25, -0.04, 11.19], [4.23, 0.03, 13.65], [8.46, 2.46, 15.11], [6.34, 1.23, 16.91], [4.22, 0.01, 18.64], [8.44, 2.44, 20.37], [6.32, 1.22, 22.15], [8.42, 4.86, 2.72], [10.52, 6.07, 4.51], [6.3, 3.63, 6.23], [8.43, 4.87, 8.01], [10.49, 4.84, 10.71], [6.28, 3.46, 11.22], [6.35, 3.68, 13.64], [10.56, 6.08, 15.16], [8.45, 4.87, 16.87], [6.33, 3.66, 18.63], [10.54, 6.08, 20.38], [8.43, 4.87, 22.15], [-0.07, 0.02, 11.2]]}, "run_times": ["search for forms and paths on the learned potential PET-MAD (111 atoms): 559 s on 16 vCPUs (Intel Xeon).", "force constants on the learned potential PET-MAD, from which DFT's optimiser starts, 3 runs (111 atoms): 33 to 76 s each on 8 vCPUs (AMD EPYC).", "r²SCAN relaxations of forms, paths and saddles in the DFT code, 3 runs (111 atoms): 20 to 46 s each on one H100.", "search for forms and paths on the learned potential PET-MAD, 7 runs (111 to 127 atoms): 2 to 156 s each on 8 vCPUs (AMD EPYC, Intel Xeon).", "r²SCAN single point, with a search for lower electronic states, in the DFT code, 6 runs (111 to 112 atoms): 493 to 1,981 s each on 8 vCPUs (AMD EPYC, AMD EPYC 9755, Intel Xeon, Intel Xeon 6975P-C, Intel Xeon Platinum 8488C).", "PBEsol stresses of the perfect crystal, for its lattice, in the DFT code (2 atoms): 10 s on 16 vCPUs (AMD EPYC).", "PBEsol single point, with a search for lower electronic states, in the DFT code, 3 runs (111 to 112 atoms): 338 to 347 s each on 8 vCPUs (AMD EPYC 9755, Intel Xeon, Intel Xeon 6975P-C).", "RPBE stresses of the perfect crystal, for its lattice, in the DFT code (2 atoms): 8 s on 16 vCPUs (AMD EPYC).", "RPBE single point, with a search for lower electronic states, in the DFT code, 3 runs (111 to 112 atoms): 334 to 431 s each on 8 vCPUs (AMD EPYC, AMD EPYC 9755).", "r²SCAN relaxations of forms, paths and saddles in the DFT code, 4 runs (127 atoms): 202 to 375 s each on 8 vCPUs (AMD EPYC, AMD EPYC 9755).", "r²SCAN single point, with a search for lower electronic states, in the DFT code, 4 runs (127 atoms): 32 to 41 s each on one H100.", "PBEsol single point, with a search for lower electronic states, in the DFT code, 2 runs (127 atoms): 18 to 21 s each on one H100.", "RPBE single point, with a search for lower electronic states, in the DFT code, 2 runs (127 atoms): 19 to 22 s each on one H100.", "r²SCAN single point, with a search for lower electronic states, in the DFT code (128 atoms): 207 s on 16 vCPUs (AMD EPYC).", "PBEsol single point, with a search for lower electronic states, in the DFT code (128 atoms): 87 s on 16 vCPUs (AMD EPYC).", "RPBE single point, with a search for lower electronic states, in the DFT code (128 atoms): 80 s on 16 vCPUs (AMD EPYC)."]}